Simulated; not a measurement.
{"formula": "Sc5TiRu6", "space_group": "Immm", "property": "Bader charges", "method": {"name": "r²SCAN, with Bader's analysis of the density", "program": "our DFT code", "known_error": "In our tests on over 100 crystals, our DFT code's and VASP's mean charges of an element differed by 0.01 e in the median, and by about 0.3 e at most, in perchlorates, where our DFT code's match a calculation with all the electrons."}, "notes": ["Sites are numbered by element in the order of the structure's list, and are given only where an element's atoms differ by 0.05 e or more.", "A Bader charge is not an oxidation state: in a salt it's usually smaller, and in an alloy it also counts how the atoms share the space.", "Our own script averages the atoms' charges, and gives any maximum of the density on a bond between two like atoms of a non-metal or metalloid to those atoms.", "Electrons between the atoms, as in an electride, count as an atom's unless the density has a maximum there."], "structure": {"cell": {"a": 4.484, "b": 6.346, "c": 13.437}, "sites": [["Sc", "2a", 0, 0, 0], ["Sc", "4i", 0, 0, 0.3334], ["Sc", "4j", 0.5, 0, 0.1661], ["Ti", "2d", 0.5, 0, 0.5], ["Ru", "4h", 0, 0.24, 0.5], ["Ru", "8l", 0, 0.2554, 0.1626]], "relaxed_in": "r²SCAN", "starting_structure": "a guess, made by putting other elements into another crystal's structure, and relaxing or resizing it with learned potentials"}, "values": {"mean_charges_e": {"Sc": 1.48, "Ti": 1.39, "Ru": -1.46}, "charges_of_unlike_sites_e": {"Ru1": -1.42, "Ru2": -1.49}, "mean_basin_volumes_Å3": {"Sc": 9.9, "Ti": 9.8, "Ru": 22.0}}, "ground_state": {"method": "r²SCAN", "program": "our DFT code", "energy_above_hull_meV_per_atom": 7, "magnetic_order": "none"}, "run_times": {"this_property": ["Our DFT code, r²SCAN single point with Bader charges (12 atoms, 480 k-points): 9 s on 16 vCPUs (AMD EPYC)."]}}